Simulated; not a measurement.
{"formula": "Ba2GdCu5S6", "space_group": "C2/m", "property": "band gap", "method": {"name": "HSE06, without phonons or spin–orbit coupling", "program": "dft", "known_error": "In our tests on 80 compounds of Cu or Ag, HSE06 missed the measured gap by 0.35 eV on average, and was usually too narrow."}, "notes": ["Whether the gap is direct is judged in the zone of the magnetic cell, which is twice as large as the crystal's primitive cell and folds its bands.", "HSE06 with spin–orbit coupling isn't set up here for magnets.", "The remaining notes are on the crystal's structure and ground state.", "r²SCAN can choose the wrong magnetic order, or give one to a crystal that really has none."], "values": {"band_gap_eV": 1.82, "gap_type": "indirect", "least_direct_gap_eV": 2.05, "band_gap_with_spin_orbit_eV": null}, "structure": {"cell": {"a": 13.79, "b": 4.035, "c": 10.208, "beta": 91.79}, "sites": [["Ba", "4i", 0.2604, 0, 0.7701], ["Gd", "2a", 0, 0, 0], ["Cu", "2d", 0, 0.5, 0.5], ["Cu", "4i", 0.1135, 0, 0.4725], ["Cu", "4i", 0.4691, 0, 0.2489], ["S", "4i", 0.0626, 0, 0.2576], ["S", "4i", 0.3498, 0, 0.4272], ["S", "4i", 0.3694, 0, 0.0601]], "relaxed_in": "r²SCAN", "starting_structure": "a guess, made by putting other elements into another crystal's structure, and relaxing or resizing it with learned potentials"}, "ground_state": {"method": "r²SCAN", "program": "dft", "energy_above_hull_meV_per_atom": 3, "band_gap_eV": 1.12, "magnetic_order": "antiferromagnetic"}, "run_times": {"this_property": ["HSE06 single point with band energies (28 atoms, 18 k-points, bands at 7 k-points, spin-polarised): 83 s on 32 vCPUs (AMD EPYC)."]}}